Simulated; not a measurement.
{"material": "Pm-3m ScAl₃(100) on R3m GeTe(11-20)", "family": "metals on semiconductors and insulators", "design": {"substrate": "GeTe", "film": "ScAl3", "fit": 1}, "method": "One abrupt interface between two stoichiometric slabs in vacuum, at 0 K, with the film strained to the substrate. Indices are on the axes of each space group's standard setting. Each crystal was relaxed beforehand in r²SCAN+rVV10 in VASP. The learned potential PET-MAD ranked its faces and endings, and with D3 chose the arrangement, and but for magnetic metals and some other magnets set the film's thinning and inner displacements and each slab's far face, which DFT holds as they are. r²SCAN+rVV10 in our DFT code (PAW, 480 eV, dipole correction) relaxed up to 6 Å on each side of the interface, and the same atoms of each slab alone, for up to three pairs of endings. The values are those of the pair with the highest work of separation less the cost of its two cuts, which is the potential's less what the bare slabs gain in DFT. Band edges are those of the unstrained bulk crystals in HSE06, plus any spin–orbit shift, lined up by the atoms' potentials in each slab's middle, and followed to the interface along any field there. The spin–orbit shifts of GeTe are HSE06's own, on that build. They're how far the whole zone's edges move, against the mean potential, when the coupling is turned on.", "check_against_measurements": {"summary": "The barriers were compared with published measurements on 249 pairs, whatever face was measured and with a pair's two barriers related by its measured gap, and were 0.45 eV off for electrons and 0.53 for holes (root mean square), with the largest misses on wide gaps. Their differences between two substrates under one metal beat predicting none, though for electrons only narrowly without the gaps of over 5 eV, but those between two metals on one substrate didn't: they were 0.44 eV off against 0.38, though 70% of those measured at 0.2 eV or more had the right sign. The works were compared with those of 62 pairs, mostly from liquid drops on ceramics or glass and then raised by 28% (the median by which the solid metals' calculated surface energies exceed their liquids' measured surface tensions), and were 0.76 J/m² too high on average, most of all on nitrides, SiC and diamond, and their differences were worse than predicting none (1.04 against 0.54 J/m²). The dipole is unchecked. Where two metals' barriers were calculated to differ by 0.65 eV or more, the measured difference was typically a third of that, so a ranking of metals is the calculation's, and may not hold in real contacts. The 25 electron barriers that were calculated at 0.6 eV or less, with 1.5 eV or more for holes, were 0.5 eV too low on average. About a fifth of the library was added after this comparison: most of its magnets, ordered alloys and semimetals, every crystal of over 24 atoms, and those with Pr, Nd or a noble gas. Eleven electron barriers with those metals, seven of them Cr's, were then 0.77 eV off, or 0.43 without Cr on BN, which was 2.2 eV too low. Three more were stopped unfinished.", "properties": {"electron barrier": {"bar": "missed, with an error in a change of substrate of 0.63 eV, against a bar of 0.40 and 1.31 for predicting no change", "least_change_taken_as_resolved": "0.65 eV"}, "hole barrier": {"bar": "missed, with an error in a change of substrate of 0.80 eV, against a bar of 0.40 and 1.71 for predicting no change", "least_change_taken_as_resolved": "0.8 eV"}}, "failed": {"a barrier's change between two metals on one substrate": "an error of 0.44 eV, against a bar of 0.40 and 0.38 for predicting no change", "work of separation": "an error in a change of 1.04 J/m², against a bar of 0.45 and 0.54 for predicting no change"}}, "known_limit": "Against measurements of liquid metals on crystals with a gap, this method's works of separation did worse than predicting no change. They are those of ideal, clean faces, and can be many times the measured ones, above all on diamond, SiC and nitrides. Our DFT code often warns that a k-mesh, which is shifted off Γ, lacks the crystal's symmetry. For 107 bulk crystals with that warning, the HSE06 gaps were within 0.1 eV of VASP's. Its effect on the slabs is untested.", "warnings": ["Nothing tests how far the two crystals would react in time, or whether this interface could be grown. Other faces, endings or oxygen contents can give very different values."], "caution": "Some of these results are doubtful; see the notes after them.", "substrate": {"formula": "GeTe", "space_group": "R3m", "lattice_lengths_A": [4.177, 4.177, 10.751], "face": "(11-20)", "cells_in_the_ending": 1, "outer_planes_before_relaxing": "GeTe, GeTe at 2.1 Å", "on_the_relaxed_bare_face": "each element's outermost atom lies at a depth of 0.0 Å for Te and 0.2 Å for Ge", "hse06_gap_eV": 0.6, "r2scan_rvv10_gap_without_spin_orbit_coupling_eV": 0.55, "spin_orbit_coupling_included": true, "bare_ionisation_energy_eV": 4.67, "bare_electron_affinity_eV": 4.07}, "film": {"formula": "ScAl3", "space_group": "Pm-3m", "lattice_lengths_A": [4.079, 4.079, 4.079], "face": "(100)", "cells_in_the_ending": 1, "outer_planes_before_relaxing": "ScAl, Al₂ at 2.0 Å", "on_the_relaxed_bare_face": "each element's outermost atom lies at a depth of 0.0 Å for Sc and 0.1 Å for Al", "note": "The lattice lengths are the unstrained crystal's, and the bare levels the strained film's.", "bare_work_function_eV": 3.87}, "fit": "9 cells of ScAl₃(100) on 6 of GeTe(11-20), with [010] along [5-501], in 155.6 Å² and 240 atoms; the film is strained by +3.5% and +0.4% in the plane and −1.1% along its normal", "values": {"electron_barrier_eV": 0.45, "hole_barrier_eV": 0.15, "work_of_separation_J_per_m2": 1.36, "shortest_distance_across_A": 2.56, "interface_dipole_eV": -0.65}, "standard_errors": {}, "definitions": {"electron_barrier_eV": "The substrate's conduction edge less the Fermi level.", "hole_barrier_eV": "The Fermi level less the substrate's valence edge.", "work_of_separation_J_per_m2": "The energy to part the interface into two relaxed slabs, with the film still strained.", "shortest_distance_across_A": "The shortest distance between an atom of the substrate and one of the film.", "interface_dipole_eV": "How far joining raises the film's levels against the substrate's, from where a common vacuum level puts them."}, "search": ["the learned potential PET-MAD, with D3's dispersion, relaxed 32 placings of 2 pairs of endings, and has a work of separation of 1.51 J/m² for this one", "GeTe ends, before relaxing and in one cell of its face, in GeTe, GeTe at 2.1 Å", "ScAl₃ ends, before relaxing and in one cell of its face, in ScAl, Al₂ at 2.0 Å"], "other_endings": ["in the same DFT with ScAl₃ ending in Al₂, ScAl at 2.0 Å, which ranks 0.08 J/m² behind: electron barrier 0.68 eV, hole barrier −0.08 eV, dipole −0.26 eV and work of separation 1.30 J/m², with a bare work function of 4.48 eV for ScAl₃ and Al–Ge nearest across (its joined cell's furthest atom, of Ge, moved 1.97 Å; less sure, for charge in r²SCAN's own bands, a negative barrier, a rearranged joined cell and the start of a reaction or of mixing)"], "bonding": "shortest distance across 2.56 Å (Al–Ge, the film's atom first); contacts within 1.17 times their covalent radii and 0.7 Å of both atoms' shortest: Al–Ge 5.8 per nm² at 2.56–2.72 Å, Sc–Ge 6.4 per nm² at 2.61–2.95 Å, Al–Te 1.9 per nm² at 2.69–2.93 Å, Sc–Te 7.1 per nm² at 2.78–3.13 Å", "structure": {"cell_A": [[-3.758, 12.004, 0.0], [-12.958, 0.0, 0.0], [0.0, 0.0, 48.0]], "symbols": "Ge Te Ge Te Ge Te Ge Te Ge Te Ge Te Ge Te Ge Te Ge Te Ge Te Ge Te Ge Te Ge Te Ge Te Ge Te Ge Te Ge Te Ge Te Ge Te Ge Te Ge Te Ge Te Ge Te Ge Te Ge Te Ge Te Ge Te Ge Te Ge Te Ge Te Ge Te Ge Te Ge Te Ge Te Ge Te Ge Te Ge Te Ge Te Ge Te Ge Te Ge Te Ge Te Ge Te Ge Te Ge Te Ge Te Ge Te Ge Te Ge Te Ge Te Ge Te Ge Te Ge Te Ge Te Ge Te Ge Te Ge Te Ge Te Ge Te Ge Te Ge Te Ge Te Ge Te Ge Te Ge Te Ge Te Al Al Sc Al Al Al Sc Al Al Al Sc Al Al Al Sc Al Al Al Sc Al Al Al Sc Al Al Al Sc Al Al Al Sc Al Al Al Sc Al Al Al Sc Al Al Al Sc Al Al Al Sc Al Al Al Sc Al Al Al Sc Al Al Al Sc Al Al Al Sc Al Al Al Sc Al Al Al Sc Al Al Al Sc Al Al Al Sc Al Al Al Sc Al Al Al Sc Al Al Al Sc Al Al Al Sc Al Al Al Sc Al Al Al Sc Al Al Al Sc Al", "substrate_atoms": 132, "positions_from_the_learned_potential_A": [[-4.62, 0.07, 7.55], [-8.57, 8.76, 7.28], [-10.6, 8.94, 9.16], [-10.59, 11.78, 9.36], [-4.41, 0.08, 11.63], [-8.54, 8.8, 11.55], [-10.4, 8.99, 13.61], [-10.54, 11.8, 13.61], [-8.1, 11.99, 15.7], [-8.53, 8.8, 15.7], [-10.4, 8.99, 17.79], [-10.54, 11.8, 17.79], [-8.1, 11.99, 19.88], [-8.53, 8.8, 19.88], [-10.4, 8.99, 21.97], [-10.54, 11.8, 21.97], [-8.23, 11.91, 24.29], [-8.53, 8.77, 24.11], [-10.49, 9.08, 26.07], [-10.47, 11.84, 26.14], [-6.92, 10.82, 28.97], [-8.3, 7.63, 28.44], [-4.34, 6.07, 7.55], [-4.53, 2.76, 7.28], [-6.56, 2.94, 9.16], [-6.56, 5.78, 9.36], [-4.13, 6.08, 11.63], [-4.5, 2.79, 11.55], [-6.36, 2.99, 13.61], [-6.51, 5.79, 13.61], [-4.06, 5.99, 15.7], [-4.49, 2.79, 15.7], [-6.36, 2.99, 17.79], [-6.51, 5.79, 17.79], [-4.06, 5.99, 19.88], [-4.49, 2.79, 19.88], [-6.36, 2.99, 21.97], [-6.51, 5.79, 21.97], [-4.11, 5.94, 24.05], [-4.43, 2.73, 24.05], [-6.38, 2.89, 26.05], [-6.33, 5.66, 25.84], [-3.7, 6.05, 28.48], [-4.56, 2.64, 28.43], [-0.3, 0.07, 7.55], [-4.25, 8.76, 7.28], [-6.28, 8.94, 9.16], [-6.27, 11.78, 9.36], [-0.09, 0.08, 11.63], [-4.22, 8.8, 11.55], [-6.08, 8.99, 13.61], [-6.22, 11.8, 13.61], [-3.78, 11.99, 15.7], [-4.21, 8.8, 15.7], [-6.08, 8.99, 17.79], [-6.22, 11.8, 17.79], [-3.78, 11.99, 19.88], [-4.21, 8.8, 19.88], [-6.08, 8.99, 21.97], [-6.22, 11.8, 21.97], [-0.1, 0.01, 24.2], [-4.17, 8.77, 24.1], [-6.11, 8.96, 26.07], [-6.24, 11.68, 26.32], [-12.15, 0.02, 28.97], [-4.14, 8.68, 28.29], [-12.98, 6.07, 7.55], [-13.17, 2.76, 7.28], [-2.24, 2.94, 9.16], [-2.24, 5.78, 9.36], [-12.76, 6.08, 11.63], [-13.14, 2.79, 11.55], [-2.04, 2.99, 13.61], [-2.19, 5.79, 13.61], [-12.7, 5.99, 15.7], [-13.13, 2.79, 15.7], [-2.04, 2.99, 17.79], [-2.19, 5.79, 17.79], [-12.7, 5.99, 19.88], [-13.13, 2.79, 19.88], [-2.04, 2.99, 21.97], [-2.19, 5.79, 21.97], [-12.75, 6.0, 24.15], [-13.19, 2.82, 24.11], [-2.19, 3.06, 26.28], [-2.24, 5.8, 26.08], [-12.2, 6.7, 28.77], [-13.41, 3.69, 28.46], [-8.94, 0.07, 7.55], [-12.89, 8.76, 7.28], [-14.92, 8.94, 9.16], [-14.91, 11.78, 9.36], [-8.73, 0.08, 11.63], [-12.86, 8.8, 11.55], [-14.72, 8.99, 13.61], [-14.86, 11.8, 13.61], [-12.42, 11.99, 15.7], [-12.84, 8.8, 15.7], [-14.72, 8.99, 17.79], [-14.86, 11.8, 17.79], [-12.42, 11.99, 19.88], [-12.84, 8.8, 19.88], [-14.72, 8.99, 21.97], [-14.86, 11.8, 21.97], [-12.4, 12.0, 24.17], [-12.76, 8.83, 24.2], [-14.78, 9.17, 26.2], [-14.95, 11.91, 26.29], [-8.28, 1.16, 28.87], [-12.88, 9.54, 28.4], [-8.66, 6.07, 7.55], [-8.85, 2.76, 7.28], [-10.88, 2.94, 9.16], [-10.87, 5.78, 9.36], [-8.44, 6.08, 11.63], [-8.82, 2.79, 11.55], [-10.68, 2.99, 13.61], [-10.83, 5.79, 13.61], [-8.38, 5.99, 15.7], [-8.81, 2.79, 15.7], [-10.68, 2.99, 17.79], [-10.83, 5.79, 17.79], [-8.38, 5.99, 19.88], [-8.81, 2.79, 19.88], [-10.68, 2.99, 21.97], [-10.83, 5.79, 21.97], [-8.54, 5.94, 24.1], [-8.85, 2.82, 24.12], [-10.89, 3.13, 26.1], [-10.9, 5.89, 26.17], [-6.54, 5.58, 28.5], [-8.83, 3.46, 27.92], [-13.42, 10.62, 40.72], [-16.0, 11.95, 40.71], [-15.37, 9.95, 38.65], [-10.29, 0.62, 38.71], [-13.42, 10.62, 36.64], [-16.0, 11.95, 36.65], [-15.38, 9.95, 34.62], [-10.29, 0.6, 34.64], [-13.44, 10.62, 32.56], [-16.0, 11.92, 32.56], [-15.28, 9.86, 30.44], [-10.28, 0.64, 30.6], [-9.52, 11.96, 40.72], [-8.34, 1.28, 40.71], [-11.47, 11.29, 38.65], [-6.39, 1.95, 38.71], [-9.52, 11.96, 36.64], [-8.34, 1.28, 36.65], [-11.47, 11.26, 34.63], [-6.39, 1.94, 34.64], [-9.55, 11.96, 32.58], [-8.36, 1.24, 32.66], [-11.48, 11.23, 30.52], [-6.49, 1.96, 30.66], [-1.86, 1.29, 40.72], [-4.44, 2.61, 40.71], [-3.81, 0.62, 38.65], [-2.49, 3.28, 38.71], [-1.86, 1.29, 36.64], [-4.44, 2.62, 36.65], [-3.8, 0.61, 34.62], [-2.49, 3.28, 34.62], [-1.86, 1.26, 32.57], [-4.47, 2.63, 32.63], [-3.9, 0.74, 30.59], [-2.5, 3.27, 30.68], [-10.92, 2.62, 40.72], [-13.49, 3.95, 40.71], [-12.87, 1.95, 38.65], [-11.54, 4.62, 38.71], [-10.92, 2.62, 36.64], [-13.5, 3.95, 36.65], [-12.88, 1.93, 34.62], [-11.56, 4.61, 34.66], [-10.92, 2.58, 32.64], [-13.48, 3.97, 32.62], [-12.84, 2.02, 30.62], [-11.51, 4.66, 30.7], [-7.02, 3.95, 40.72], [-9.59, 5.28, 40.71], [-8.97, 3.28, 38.65], [-7.64, 5.95, 38.71], [-7.01, 3.95, 36.64], [-9.59, 5.28, 36.65], [-8.97, 3.28, 34.64], [-7.63, 5.97, 34.63], [-6.97, 3.91, 32.65], [-9.61, 5.31, 32.69], [-8.99, 3.33, 30.75], [-7.63, 5.93, 30.9], [-3.11, 5.29, 40.72], [-5.69, 6.62, 40.71], [-5.07, 4.62, 38.65], [-3.74, 7.29, 38.71], [-3.11, 5.29, 36.64], [-5.69, 6.62, 36.65], [-5.06, 4.62, 34.66], [-3.74, 7.29, 34.61], [-3.1, 5.26, 32.63], [-5.67, 6.65, 32.63], [-5.04, 4.65, 30.56], [-3.71, 7.26, 30.83], [-12.17, 6.62, 40.72], [-14.75, 7.95, 40.71], [-14.12, 5.95, 38.65], [-12.8, 8.62, 38.71], [-12.17, 6.62, 36.64], [-14.75, 7.95, 36.65], [-14.13, 5.96, 34.66], [-12.8, 8.61, 34.62], [-12.18, 6.54, 32.65], [-14.74, 7.93, 32.59], [-14.2, 5.85, 30.48], [-12.75, 8.47, 30.84], [-8.27, 7.96, 40.72], [-10.84, 9.28, 40.71], [-10.22, 7.28, 38.65], [-8.9, 9.95, 38.71], [-8.27, 7.95, 36.64], [-10.85, 9.28, 36.65], [-10.21, 7.31, 34.65], [-8.88, 9.96, 34.62], [-8.23, 8.02, 32.6], [-10.82, 9.29, 32.59], [-10.16, 7.25, 30.62], [-8.86, 10.01, 30.62], [-4.37, 9.29, 40.72], [-6.94, 10.62, 40.71], [-6.32, 8.62, 38.65], [-4.99, 11.29, 38.71], [-4.36, 9.29, 36.64], [-6.94, 10.62, 36.65], [-6.3, 8.64, 34.64], [-4.99, 11.29, 34.61], [-4.38, 9.34, 32.52], [-6.93, 10.63, 32.54], [-6.27, 8.57, 30.42], [-4.98, 11.37, 30.54]], "relaxed_positions_A": [[-4.62, 0.07, 7.55], [-8.57, 8.76, 7.28], [-10.6, 8.94, 9.16], [-10.59, 11.78, 9.36], [-4.41, 0.08, 11.63], [-8.54, 8.8, 11.55], [-10.4, 8.99, 13.61], [-10.54, 11.8, 13.61], [-8.1, 11.99, 15.7], [-8.53, 8.8, 15.7], [-10.4, 8.99, 17.79], [-10.54, 11.8, 17.79], [-8.1, 11.99, 19.88], [-8.53, 8.8, 19.88], [-10.4, 8.99, 21.97], [-10.54, 11.8, 21.97], [-8.22, 11.88, 24.26], [-8.51, 8.76, 24.08], [-10.47, 9.03, 26.0], [-10.45, 11.79, 26.11], [-6.91, 10.86, 28.93], [-8.37, 7.83, 28.4], [-4.34, 6.07, 7.55], [-4.53, 2.76, 7.28], [-6.56, 2.94, 9.16], [-6.56, 5.78, 9.36], [-4.13, 6.08, 11.63], [-4.5, 2.79, 11.55], [-6.36, 2.99, 13.61], [-6.51, 5.79, 13.61], [-4.06, 5.99, 15.7], [-4.49, 2.79, 15.7], [-6.36, 2.99, 17.79], [-6.51, 5.79, 17.79], [-4.06, 5.99, 19.88], [-4.49, 2.79, 19.88], [-6.36, 2.99, 21.97], [-6.51, 5.79, 21.97], [-4.07, 5.95, 24.04], [-4.44, 2.72, 24.05], [-6.4, 2.88, 26.04], [-6.32, 5.66, 25.85], [-3.86, 6.13, 28.43], [-4.64, 2.6, 28.48], [-0.3, 0.07, 7.55], [-4.25, 8.76, 7.28], [-6.28, 8.94, 9.16], [-6.27, 11.78, 9.36], [-0.09, 0.08, 11.63], [-4.22, 8.8, 11.55], [-6.08, 8.99, 13.61], [-6.22, 11.8, 13.61], [-3.78, 11.99, 15.7], [-4.21, 8.8, 15.7], [-6.08, 8.99, 17.79], [-6.22, 11.8, 17.79], [-3.78, 11.99, 19.88], [-4.21, 8.8, 19.88], [-6.08, 8.99, 21.97], [-6.22, 11.8, 21.97], [-0.11, -0.01, 24.13], [-4.14, 8.8, 24.06], [-6.1, 8.91, 25.99], [-6.25, 11.63, 26.28], [-12.11, 0.05, 28.96], [-4.19, 8.74, 28.22], [-12.98, 6.07, 7.55], [-13.17, 2.76, 7.28], [-2.24, 2.94, 9.16], [-2.24, 5.78, 9.36], [-12.76, 6.08, 11.63], [-13.14, 2.79, 11.55], [-2.04, 2.99, 13.61], [-2.19, 5.79, 13.61], [-12.7, 5.99, 15.7], [-13.13, 2.79, 15.7], [-2.04, 2.99, 17.79], [-2.19, 5.79, 17.79], [-12.7, 5.99, 19.88], [-13.13, 2.79, 19.88], [-2.04, 2.99, 21.97], [-2.19, 5.79, 21.97], [-12.77, 5.98, 24.15], [-13.2, 2.82, 24.1], [-2.24, 3.07, 26.14], [-2.22, 5.8, 26.05], [-12.13, 6.77, 28.87], [-13.69, 3.64, 28.55], [-8.94, 0.07, 7.55], [-12.89, 8.76, 7.28], [-14.92, 8.94, 9.16], [-14.91, 11.78, 9.36], [-8.73, 0.08, 11.63], [-12.86, 8.8, 11.55], [-14.72, 8.99, 13.61], [-14.86, 11.8, 13.61], [-12.42, 11.99, 15.7], [-12.84, 8.8, 15.7], [-14.72, 8.99, 17.79], [-14.86, 11.8, 17.79], [-12.42, 11.99, 19.88], [-12.84, 8.8, 19.88], [-14.72, 8.99, 21.97], [-14.86, 11.8, 21.97], [-12.37, 11.93, 24.13], [-12.82, 8.84, 24.17], [-14.84, 9.17, 26.15], [-14.99, 11.91, 26.27], [-8.27, 1.14, 28.88], [-12.96, 9.53, 28.39], [-8.66, 6.07, 7.55], [-8.85, 2.76, 7.28], [-10.88, 2.94, 9.16], [-10.87, 5.78, 9.36], [-8.44, 6.08, 11.63], [-8.82, 2.79, 11.55], [-10.68, 2.99, 13.61], [-10.83, 5.79, 13.61], [-8.38, 5.99, 15.7], [-8.81, 2.79, 15.7], [-10.68, 2.99, 17.79], [-10.83, 5.79, 17.79], [-8.38, 5.99, 19.88], [-8.81, 2.79, 19.88], [-10.68, 2.99, 21.97], [-10.83, 5.79, 21.97], [-8.48, 5.91, 24.06], [-8.83, 2.79, 24.09], [-10.85, 3.07, 26.01], [-10.95, 5.86, 26.19], [-6.72, 5.74, 28.54], [-8.87, 3.43, 27.9], [-13.41, 10.63, 40.78], [-15.98, 11.95, 40.77], [-15.36, 9.96, 38.71], [-10.28, 0.62, 38.77], [-13.41, 10.63, 36.7], [-15.99, 11.96, 36.7], [-15.37, 9.94, 34.64], [-10.28, 0.61, 34.68], [-13.43, 10.63, 32.6], [-15.99, 11.93, 32.59], [-15.31, 9.85, 30.43], [-10.26, 0.61, 30.64], [-9.51, 11.96, 40.78], [-8.32, 1.28, 40.77], [-11.46, 11.29, 38.71], [-6.37, 1.95, 38.77], [-9.5, 11.96, 36.7], [-8.33, 1.28, 36.7], [-11.46, 11.28, 34.66], [-6.37, 1.94, 34.68], [-9.54, 11.96, 32.61], [-8.35, 1.25, 32.68], [-11.49, 11.21, 30.54], [-6.48, 1.95, 30.67], [-1.85, 1.29, 40.78], [-4.42, 2.62, 40.77], [-3.8, 0.62, 38.71], [-2.47, 3.29, 38.77], [-1.84, 1.29, 36.7], [-4.42, 2.62, 36.7], [-3.79, 0.62, 34.64], [-2.47, 3.29, 34.66], [-1.83, 1.26, 32.6], [-4.48, 2.63, 32.64], [-3.86, 0.72, 30.61], [-2.49, 3.28, 30.71], [-10.9, 2.62, 40.78], [-13.48, 3.95, 40.77], [-12.85, 1.95, 38.71], [-11.53, 4.62, 38.77], [-10.9, 2.62, 36.7], [-13.48, 3.95, 36.7], [-12.86, 1.94, 34.66], [-11.54, 4.62, 34.71], [-10.91, 2.6, 32.67], [-13.47, 3.97, 32.64], [-12.82, 2.01, 30.63], [-11.48, 4.67, 30.69], [-7.0, 3.96, 40.78], [-9.58, 5.29, 40.77], [-8.95, 3.29, 38.71], [-7.63, 5.96, 38.77], [-7.0, 3.96, 36.7], [-9.58, 5.29, 36.7], [-8.95, 3.27, 34.68], [-7.62, 5.97, 34.65], [-6.98, 3.91, 32.67], [-9.61, 5.27, 32.72], [-8.99, 3.31, 30.74], [-7.65, 5.93, 30.98], [-3.1, 5.29, 40.78], [-5.67, 6.62, 40.77], [-5.05, 4.62, 38.71], [-3.73, 7.29, 38.77], [-3.1, 5.29, 36.7], [-5.68, 6.62, 36.7], [-5.04, 4.62, 34.68], [-3.72, 7.29, 34.65], [-3.09, 5.27, 32.64], [-5.67, 6.64, 32.66], [-5.08, 4.67, 30.53], [-3.71, 7.23, 30.84], [-12.16, 6.63, 40.78], [-14.73, 7.95, 40.77], [-14.11, 5.95, 38.71], [-12.78, 8.62, 38.77], [-12.15, 6.62, 36.7], [-14.73, 7.95, 36.7], [-14.11, 5.96, 34.68], [-12.78, 8.63, 34.65], [-12.15, 6.53, 32.66], [-14.74, 7.93, 32.6], [-14.17, 5.88, 30.5], [-12.73, 8.49, 30.86], [-8.25, 7.96, 40.78], [-10.83, 9.29, 40.77], [-10.21, 7.29, 38.71], [-8.88, 9.96, 38.77], [-8.25, 7.96, 36.7], [-10.83, 9.29, 36.7], [-10.2, 7.31, 34.66], [-8.87, 9.97, 34.68], [-8.22, 8.04, 32.64], [-10.79, 9.31, 32.63], [-10.12, 7.29, 30.65], [-8.85, 10.03, 30.62], [-4.35, 9.29, 40.78], [-6.93, 10.62, 40.77], [-6.3, 8.62, 38.71], [-4.98, 11.29, 38.77], [-4.35, 9.29, 36.7], [-6.93, 10.62, 36.7], [-6.29, 8.65, 34.66], [-4.98, 11.29, 34.66], [-4.36, 9.34, 32.55], [-6.93, 10.64, 32.58], [-6.26, 8.58, 30.45], [-4.96, 11.37, 30.55]], "largest_force_eV_per_A": 0.059}, "notes_on_the_results": {"warnings": ["The joined cell has rearranged, moving an atom of Ge in GeTe by 1.8 Å, and another search could end elsewhere.", "The crystals have begun to react or mix, and the values include that. These atoms have lost at least half of their shortest bonds to their own crystal, and are bonded to the other: 1 Ge of GeTe (from Te to Sc).", "The comparison with measurements had no search of the whole zone, and took every spin–orbit shift from r²SCAN, so it doesn't test how the edges of GeTe are found here."]}, "run_times": ["structure search with the learned potential PET-MAD and D3 (240 atoms): 644 s on 16 vCPUs (AMD EPYC).", "r²SCAN+rVV10 potentials and edges of a bulk crystal in our DFT code (2 atoms): 11 s on 16 vCPUs (AMD EPYC).", "HSE06 band edges of a bulk crystal in our DFT code (2 atoms): 11 s on 16 vCPUs (AMD EPYC).", "r²SCAN+rVV10 relaxation of a slab in our DFT code, 5 runs (108 to 240 atoms): 53 to 1,264 s each on 16 vCPUs (AMD EPYC, Intel Xeon).", "r²SCAN+rVV10 single point of a slab in our DFT code, 3 runs (132 to 240 atoms): 211 to 668 s each on 60 vCPUs (AMD EPYC).", "r²SCAN+rVV10 single point of a slab in our DFT code, 2 runs (108 atoms): 87 to 98 s each on 16 vCPUs (AMD EPYC).", "HSE06 band edges of GeTe, at listed points and over the zone, in our DFT code (2 atoms): 11 s on 16 vCPUs (AMD EPYC).", "HSE06 band edges of GeTe over the zone, without and with spin–orbit coupling, each started from r²SCAN, in our DFT code (2 atoms): 110 s on 16 vCPUs (Intel Xeon)."]}